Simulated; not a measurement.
{"property": "cleavage with guests", "host": "Mo", "host_structure": "bcc", "plane": "(1 0 0)", "guest": "Ti on Mo sites", "coverage": "2.52 per nm², which is 1 in 4 of the plane's own cells", "series": ["The cleavage of bcc Mo on (1 0 0), with guests on Mo sites, 1 in 4 cells", "The cleavage of bcc Mo on (1 0 0), with Ti on Mo sites"], "definition": "The guests lie in an ordered sheet at the cut. The work of separation is the energy to part the crystal at a cut, per unit area, and so is the sum of the two new faces' energies. The rigid one moves the two sides apart with no atom relaxed, and the traction is its slope with the opening. The relaxed work's change for each guest is the guest's energy on the new face less that in the crystal, which is the segregation energy in Rice and Wang's theory of embrittlement. A negative one weakens the crystal. The number of guests is fixed, as in a fast fracture, and every cell is neutral. The relaxed work takes them from their lowest form in the crystal to their lowest on a face, and the rigid one parts the crystal as it has relaxed around them. The rigid values are those of one cut. The cut one layer further along, or one that leaves the guests on the other half, can be weaker. Other defects of the same atoms in the crystal, such as an interstitial guest beside a vacancy, weren't searched, and may be lower. The z axis is the plane's normal, so a slab's upper face is (1 0 0).", "method": "r²SCAN in VASP 6.6.1 (a patched build), on 40 sites that are 15.8 Å thick, in a cell of 6.30 × 6.30 Å, with about 12.5 Å of vacuum once they're apart. The learned potential PET-MAD ranked the plane's cuts, of which r²SCAN's lowest was taken, and searched the clean faces for a reconstruction in this cell. It then relaxed the guest from the faces' outermost Mo sites, and from each sort of Mo site in the crystal, in 22 relaxations. r²SCAN relaxed the lowest forms, and every value and structure here is DFT's. In the crystal the plane's lattice and the cell's lean were held, and its height relaxed on the coarser mesh, so the traction at no opening isn't quite zero. Moments were tried with the guest in the crystal and on a face. In the guest's relaxations, the host's own atoms were given moments only on a face whose clean form has some. Proposed forms in which a layer peels off, or a whole dense plane of a clean face slides onto other sites, were left out, since in a metastable crystal they begin another phase. The slab's middle, with 8 of its atoms, was held as in the crystal. The rest was relaxed on 18 k-points, and the energy is on 49 k-points, with Methfessel–Paxton smearing of 0.16 eV and, where its faces differ, a dipole correction. A relaxation had that only if the slab has a gap and its two vacuum levels differ by over 1 eV. The closed cell has the same points in the plane, and its cut was opened by lengthening its third vector, with fewer points along that as it opens, which can move the curve's tail by up to 3% of the work. All values are from plane waves to 600 eV and the PAW datasets Mo_sv_GW and Ti_sv_GW. Stresses were corrected for the basis's Pulay stress. Moments, parallel on each face, were tried on any d elements among the atoms that lose bonds. A magnetic state is given if it's over 4 meV lower, so where moments are just setting in, a traction can be too high by a few per cent of the peak. PBEsol, RPBE and r²SCAN+rVV10 repeated the key energies, and the traction at r²SCAN's peak, as single points on its structures, strained to their own lattices, but for r²SCAN+rVV10, which is on r²SCAN's. The other functionals had the starting moments of r²SCAN's magnetic states, and tried no others. Bader's charges are from critic2. Neighbours are listed out to 3.33 Å, or to 1.22 times the nearest one's distance if that is more, and gaps are those on the k-mesh. There is no spin–orbit coupling, zero-point motion or temperature.", "known_errors": "On the cases calculated so far, the main method missed its check against published measurements, most of them taken from abstracts or at second hand: against solutes' measured enthalpies of segregation to elements' surfaces, the sign was right in 63 of 69. The size was off by 85% (0.33 eV) at the median of 30, and typically 1.7 times the measured one, and the order was right in 87% of the pairs whose measurements differ by over 30%. In a few tests, a finer k-mesh, a thicker slab or single points in a second code, our DFT code, moved a guest's change in the relaxed work by about 0.01 eV, or under 1% of its cell's work. A harder search of 9 random cases moved none by over 0.01 eV. Those forms are included, but a face, or a guest on a site, may have a lower one too. The changes in the rigid work and the traction depend far more on the guest's form, and on how it lies to the cut: with N in AlN, two equally low forms give the first as 0.0 and −1.0 eV. ", "doubts": ["Some of these results are doubtful; see the notes after them."], "change_in_the_relaxed_work_eV_per_guest": {"r2SCAN": -0.05, "PBEsol": -0.13, "RPBE": -0.07, "r2SCAN+rVV10": -0.1}, "agreement_on_that_change": "The methods agree on the sign. They span 0.08 eV, or 91% of their mean size.", "change_in_the_relaxed_work_percent": {"r2SCAN": -0.3, "PBEsol": -0.7, "RPBE": -0.5, "r2SCAN+rVV10": -0.6}, "change_in_the_rigid_work_eV_per_guest": {"r2SCAN": -0.42, "PBEsol": -0.32, "RPBE": -0.28, "r2SCAN+rVV10": -0.46}, "change_in_the_peak_traction_percent": {"r2SCAN": 0.1, "PBEsol": 0.2, "RPBE": 0.2, "r2SCAN+rVV10": 0.0}, "agreement_on_the_traction's_change": "Every method is within 1.5 percentage points of zero.", "relaxed_work_of_separation_J_per_m2": {"with_guests": {"r2SCAN": 6.78, "PBEsol": 7.03, "RPBE": 5.93, "r2SCAN+rVV10": 7.44}, "clean": {"r2SCAN": 6.81, "PBEsol": 7.08, "RPBE": 5.96, "r2SCAN+rVV10": 7.48}}, "peak_traction_GPa": {"with_guests": {"r2SCAN": 42.9, "PBEsol": 42.3, "RPBE": 37.2, "r2SCAN+rVV10": 44.6}, "clean": {"r2SCAN": 42.9, "PBEsol": 42.2, "RPBE": 37.1, "r2SCAN+rVV10": 44.6}}, "cut": {"bonds_broken_in_the_cell": "16 Mo–Mo of 2.73 Å, 8 Mo–Mo of 3.15 Å", "outermost_atoms": "4 Mo on both faces", "gap_between_its_atomic_planes_ang": 1.58}, "perfect_crystal_r2SCAN": {"space_group": "Im-3m (229)", "conventional_cell_to_which_the_indices_refer": {"a_ang": 3.151}, "atoms": [{"element": "Mo", "neighbours_ang": "8 Mo at 2.729, 6 Mo at 3.151", "bader_charge_e": 0.0}]}, "guest_in_the_crystal_r2SCAN": {"distance_from_the_cut's_middle_ang": 0.79, "neighbours_ang": "8 Mo at 2.739, 6 Mo at 3.148", "bader_charge_e": 1.16, "expansion_along_the_normal_ang": 0.0, "starts_on_the_coarser_mesh": [{"start": "one of the search's", "ended": "as the one given"}], "structure": {"cell_ang": [[6.303, 0.0, 0.0], [0.0, 6.303, 0.0], [0.0, 0.0, 15.76]], "atoms_ang": ["Mo 1.571 -1.571 0.794", "Mo 3.151 -3.151 2.354", "Mo 4.727 -4.727 3.941", "Mo 6.303 -6.303 5.509", "Mo 7.879 -7.879 7.092", "Mo 9.454 -9.454 8.667", "Mo 11.029 -11.029 10.243", "Mo 12.606 -12.606 11.837", "Mo 14.176 -14.176 13.390", "Mo 1.571 1.571 0.794", "Mo 3.151 0.000 2.366", "Mo 4.727 -1.576 3.941", "Mo 6.303 -3.151 5.516", "Mo 7.879 -4.727 7.092", "Mo 9.454 -6.303 8.668", "Mo 11.029 -7.879 10.243", "Mo 12.606 -9.454 11.818", "Mo 14.176 -11.035 13.390", "Mo 15.757 -12.606 14.972", "Mo 4.732 -1.571 0.794", "Mo 6.303 -3.151 2.366", "Mo 7.879 -4.727 3.941", "Mo 9.454 -6.303 5.516", "Mo 11.030 -7.879 7.092", "Mo 12.606 -9.454 8.668", "Mo 14.182 -11.029 10.243", "Mo 15.757 -12.606 11.818", "Mo 17.338 -14.176 13.390", "Mo 18.908 -15.757 14.972", "Mo 4.732 1.571 0.794", "Mo 6.303 0.000 2.348", "Mo 7.879 -1.576 3.941", "Mo 9.454 -3.151 5.517", "Mo 11.030 -4.727 7.092", "Mo 12.606 -6.303 8.675", "Mo 14.182 -7.879 10.243", "Mo 15.757 -9.454 11.831", "Mo 17.338 -11.035 13.390", "Mo 18.908 -12.606 14.972", "Ti 15.757 -15.757 14.972"]}}, "guest_on_a_face_r2SCAN": {"face": "upper", "height_over_the_host's_outermost_atom_ang": 0.13, "neighbours_ang": "1 Mo at 2.647, 2 Mo at 2.721, 1 Mo at 2.786, 2 Mo at 2.903, 1 Mo at 3.146", "bader_charge_e": 0.95, "work_function_eV": {"upper_face": 3.77, "lower_face": 4.0}, "starts_on_the_coarser_mesh": [{"start": "one of the search's", "ended": "as the one given"}], "structure": {"cell_ang": [[6.303, 0.0, 0.0], [0.0, 6.303, 0.0], [0.0, 0.0, 26.7]], "atoms_ang": ["Mo 1.751 -1.401 6.364", "Mo 3.144 -3.160 7.800", "Mo 4.731 -4.724 9.408", "Mo 6.306 -6.300 10.968", "Mo 7.879 -7.879 12.553", "Mo 9.455 -9.455 14.128", "Mo 11.027 -11.039 15.710", "Mo 12.596 -12.616 17.295", "Mo 14.186 -14.183 18.875", "Mo 1.402 1.401 6.364", "Mo 3.166 0.013 7.798", "Mo 4.727 -1.576 9.407", "Mo 6.307 -3.148 10.964", "Mo 7.879 -4.727 12.553", "Mo 9.455 -6.303 14.128", "Mo 11.023 -7.886 15.703", "Mo 12.613 -9.450 17.261", "Mo 14.169 -11.043 18.882", "Mo 15.897 -12.420 20.277", "Mo 4.553 -1.750 6.365", "Mo 6.316 -3.138 7.798", "Mo 7.877 -4.730 9.405", "Mo 9.459 -6.299 10.964", "Mo 11.030 -7.879 12.553", "Mo 12.606 -9.455 14.128", "Mo 14.179 -11.032 15.707", "Mo 15.761 -12.599 17.261", "Mo 17.306 -14.209 18.858", "Mo 19.095 -15.618 20.277", "Mo 4.903 1.750 6.364", "Mo 6.297 -0.007 7.799", "Mo 7.882 -1.573 9.408", "Mo 9.456 -3.150 10.966", "Mo 11.030 -4.727 12.553", "Mo 12.606 -6.303 14.128", "Mo 14.173 -7.882 15.710", "Mo 15.749 -9.463 17.293", "Mo 17.332 -11.026 18.875", "Mo 18.722 -12.792 20.307", "Ti 15.683 -15.832 20.438"]}}, "clean_slab_r2SCAN": {"work_function_eV": 3.97, "largest_move_from_the_crystal's_sites_ang": 0.27, "gain_over_the_plane's_own_cell_by_reconstructing_J_per_m2": 0.15}, "rigid_opening_with_guests_r2SCAN": {"columns": ["opening_ang", "energy_J_per_m2", "traction_GPa", "largest_moment_muB"], "rows": ["0 | 0.0 | -0.03 | –", "0.25 | 0.456 | 31.2 | –", "0.45 | 1.198 | 41.1 | –", "0.6 | 1.834 | 42.9 | –", "0.65 | 2.048 | 42.8 | –", "0.9 | 3.082 | 39.3 | –", "1.4 | 4.745 | 27.6 | –", "2.2 | 6.26 | 11.9 | 0.93", "apart | 7.403 | – | 1.16"]}, "rigid_opening_clean_r2SCAN": {"columns": ["opening_ang", "energy_J_per_m2", "traction_GPa", "largest_moment_muB"], "rows": ["0 | 0.0 | -0.46 | –", "0.25 | 0.418 | 31.0 | –", "0.45 | 1.153 | 40.9 | –", "0.65 | 2.0 | 42.9 | –", "0.9 | 3.052 | 40.6 | –", "1.4 | 4.792 | 29.3 | –", "2.2 | 6.391 | 12.4 | 0.62", "apart | 7.573 | – | 0.74"]}, "notes_on_the_results": {"doubts": ["From either of two starts, a single point for PBEsol's value kept under half the moments of the state that it repeats, so it may be another magnetic state's.", "From either of two starts, a single point for RPBE's value kept under half the moments of the state that it repeats, so it may be another magnetic state's.", "r²SCAN gave the host's atoms at the faces moments of up to 1.16 μB, though the crystal isn't a magnet. It tends to overstate metals' magnetism."]}, "run_times": ["r²SCAN relaxation of the crystal, in VASP (1 atoms): 178 s on 16 vCPUs (AMD EPYC).", "a search of cuts and their faces on the learned potential PET-MAD (10 atoms): 68 s on 16 vCPUs (Intel Xeon).", "r²SCAN relaxation of a slab, in VASP (10 atoms): 504 s on 16 vCPUs (AMD EPYC).", "r²SCAN trial of moments, in VASP (10 atoms): 2,384 s on 16 vCPUs (AMD EPYC).", "r²SCAN relaxation of a slab, from a shake, in VASP (10 atoms): 1,091 s on 16 vCPUs (AMD EPYC).", "a search of faces in a wider cell on the learned potential PET-MAD (40 atoms): 252 s on 16 vCPUs (Intel Xeon).", "r²SCAN relaxation of a slab, in VASP, 3 runs (40 atoms): 1,081 to 6,779 s each on 32 vCPUs (AMD EPYC, Intel Xeon).", "r²SCAN trial of moments, in VASP, 3 runs (40 atoms): 3,363 to 6,161 s each on 32 vCPUs (AMD EPYC).", "r²SCAN relaxation of a slab, from a shake, in VASP (40 atoms): 6,433 s on 32 vCPUs (AMD EPYC).", "a search of a guest's sites on the learned potential PET-MAD (40 atoms): 106 s on 16 vCPUs (AMD EPYC).", "r²SCAN single point of the closed cell, in VASP, 3 runs (40 atoms): 1,000 to 1,833 s each on 32 vCPUs (AMD EPYC).", "r²SCAN single point of a slab, in VASP, 4 runs (40 atoms): 3,137 to 9,221 s each on 32 vCPUs (AMD EPYC, Intel Xeon).", "r²SCAN single point of a partly opened cut, in VASP, 13 runs (40 atoms): 1,259 to 10,844 s each on 32 vCPUs (AMD EPYC, Intel Xeon).", "PBEsol relaxation of the crystal, in VASP (1 atoms): 78 s on 16 vCPUs (AMD EPYC).", "PBEsol single point of the closed cell, in VASP, 2 runs (40 atoms): 855 to 1,148 s each on 32 vCPUs (AMD EPYC, Intel Xeon).", "PBEsol single point of a slab, in VASP, 6 runs (40 atoms): 1,991 to 6,222 s each on 32 vCPUs (AMD EPYC, Intel Xeon).", "PBEsol single point of a partly opened cut, in VASP, 2 runs (40 atoms): 907 to 1,381 s each on 32 vCPUs (AMD EPYC, Intel Xeon).", "RPBE relaxation of the crystal, in VASP (1 atoms): 36 s on 16 vCPUs (AMD EPYC).", "RPBE single point of the closed cell, in VASP, 2 runs (40 atoms): 864 to 942 s each on 32 vCPUs (AMD EPYC, Intel Xeon).", "RPBE single point of a slab, in VASP, 6 runs (40 atoms): 1,734 to 6,209 s each on 32 vCPUs (AMD EPYC, Intel Xeon).", "RPBE single point of a partly opened cut, in VASP, 2 runs (40 atoms): 847 to 1,677 s each on 32 vCPUs (AMD EPYC).", "r²SCAN+rVV10 single point of the closed cell, in VASP, 2 runs (40 atoms): 1,224 to 1,773 s each on 32 vCPUs (AMD EPYC).", "r²SCAN+rVV10 single point of a slab, in VASP, 4 runs (40 atoms): 1,966 to 6,104 s each on 32 vCPUs (AMD EPYC).", "r²SCAN+rVV10 single point of a partly opened cut, in VASP, 2 runs (40 atoms): 1,623 to 1,920 s each on 32 vCPUs (AMD EPYC, Intel Xeon).", "r²SCAN relaxation of the crystal with its guest, in VASP (40 atoms): 1,913 s on 32 vCPUs (AMD EPYC)."]}